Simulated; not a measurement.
{"material": "amorphous Si₆₆Al₂₇Ti₇ oxide", "family": "silicate, aluminate and oxynitride glasses", "design": {"Al": 27, "Mg": 0, "Sr": 0, "La": 0, "Y": 0, "Sc": 0, "Ta": 0, "Ti": 7, "nitrogen": 0}, "nominal_atomic_percent": {"Si": 23.04, "Al": 9.42, "Ti": 2.44, "O": 65.1}, "method": "One small cell of this glass, which a learned potential quenched from the melt. r²SCAN in the DFT code relaxed the atoms without spin, in a cell whose volume the potential had set, and HSE06 was run on the result. A gap lies between a cell's highest filled and lowest empty levels at Γ, so tail and defect states count. The formation energy is from the elements' crystals and O₂ and N₂ molecules, with no correction. The quench is many orders of magnitude faster than any real melt's, and the glass has no hydrogen or pores, so a deposited film may be denser or lighter. This composition may crystallise or unmix when it is really melted.", "check_against_measurements": "None of these values has been checked against measurements.", "atoms_in_the_cell": {"Al": 8, "O": 54, "Si": 19, "Ti": 2}, "shows_crystalline_order": false, "formation_energy_ev_per_atom": -2.967, "r2scan_gap_ev": 3.337, "hse06_gap_ev": 4.692, "relaxation": {"converged": true, "steps": 6, "energy_change_ev": -0.127, "largest_force_left_ev_per_angstrom": 0.053}, "structure_from_the_learned_potential": {"cubic_cell_side_angstrom": 10.635, "positions_angstrom": {"Al": [[6.231, 2.02, 7.932], [2.245, 7.126, 0.818], [6.621, 5.332, 0.928], [0.831, 0.555, 9.795], [4.038, 9.22, 4.275], [0.523, 6.568, 9.271], [5.643, 0.126, 2.564], [4.822, 2.898, 10.045]], "O": [[2.329, 9.324, 4.049], [6.235, 8.603, 0.374], [9.937, 5.421, 6.079], [3.272, 4.697, 7.92], [3.252, 3.582, 10.262], [5.675, 3.578, 8.608], [6.99, 5.576, 9.895], [4.768, 1.483, 1.852], [9.26, 3.098, 2.918], [4.891, 1.302, 9.049], [3.631, 8.103, 0.759], [3.542, 2.474, 5.04], [7.983, 9.155, 4.684], [6.731, 8.375, 6.885], [0.941, 7.005, 7.603], [0.555, 10.263, 0.605], [5.834, 1.805, 6.271], [4.84, 0.229, 4.35], [10.194, 0.205, 8.685], [0.857, 4.493, 9.117], [2.084, 5.072, 4.576], [9.439, 6.34, 9.129], [8.55, 1.174, 4.522], [10.478, 9.976, 4.883], [4.491, 3.983, 3.005], [7.093, 0.016, 1.578], [5.82, 3.6, 0.808], [10.439, 4.404, 0.891], [7.661, 5.078, 7.453], [8.891, 8.807, 0.87], [9.339, 7.906, 6.509], [4.408, 8.35, 5.705], [5.534, 6.472, 1.659], [7.82, 1.66, 8.359], [0.456, 2.194, 10.223], [8.986, 3.817, 9.42], [2.443, 0.245, 9.151], [7.641, 6.456, 5.222], [4.597, 9.407, 8.198], [10.345, 5.456, 3.26], [2.287, 6.125, 9.993], [8.047, 5.154, 1.886], [1.981, 6.563, 2.432], [0.162, 8.631, 2.62], [5.017, 9.025, 2.719], [4.94, 6.838, 7.879], [8.591, 10.469, 6.788], [7.803, 10.043, 9.509], [8.046, 3.768, 5.151], [6.683, 2.492, 3.236], [4.988, 4.863, 5.778], [3.58, 0.597, 6.774], [0.614, 7.683, 0.173], [0.7, 7.335, 4.81]], "Si": [[8.136, 2.634, 3.981], [5.103, 7.98, 1.355], [3.807, 0.185, 8.351], [8.32, 5.143, 5.945], [10.485, 8.918, 1.031], [7.853, 7.973, 5.816], [0.785, 8.962, 4.056], [7.528, 9.59, 0.415], [8.279, 5.251, 9.016], [9.485, 4.552, 2.204], [10.583, 6.901, 6.367], [10.447, 3.611, 10.095], [1.151, 6.017, 3.666], [8.92, 10.411, 5.226], [4.479, 1.282, 5.606], [8.641, 0.276, 8.37], [5.424, 2.897, 2.269], [2.507, 4.638, 9.326], [5.125, 8.278, 7.145]], "Ti": [[3.728, 4.218, 4.631], [5.05, 5.08, 7.567]]}}, "structure_relaxed_by_dft": {"cubic_cell_side_angstrom": 10.635, "positions_angstrom": {"Al": [[6.256, 2.076, 7.898], [2.236, 7.145, 0.835], [6.631, 5.337, 0.914], [0.84, 0.562, 9.794], [4.037, 9.199, 4.284], [0.521, 6.591, 9.27], [5.649, 0.096, 2.579], [4.819, 2.909, 10.004]], "O": [[2.326, 9.311, 4.057], [6.228, 8.587, 0.357], [9.976, 5.432, 6.095], [3.183, 4.715, 7.896], [3.251, 3.589, 10.24], [5.623, 3.627, 8.557], [7.013, 5.61, 9.897], [4.778, 1.469, 1.896], [9.299, 3.076, 2.929], [4.913, 1.321, 9.02], [3.612, 8.139, 0.763], [3.538, 2.437, 4.994], [7.971, 9.145, 4.707], [6.749, 8.353, 6.919], [0.975, 7.029, 7.603], [0.553, 10.25, 0.591], [5.836, 1.83, 6.248], [4.859, 0.202, 4.359], [10.192, 0.216, 8.69], [0.832, 4.523, 9.148], [2.041, 5.016, 4.543], [9.444, 6.378, 9.103], [8.531, 1.156, 4.529], [10.47, 9.974, 4.898], [4.508, 3.987, 2.976], [7.086, 10.625, 1.595], [5.817, 3.577, 0.785], [10.465, 4.383, 0.927], [7.728, 5.051, 7.457], [8.878, 8.798, 0.854], [9.355, 7.916, 6.511], [4.429, 8.355, 5.721], [5.499, 6.448, 1.631], [7.833, 1.702, 8.356], [0.484, 2.203, 10.228], [8.987, 3.844, 9.485], [2.466, 0.257, 9.158], [7.662, 6.444, 5.246], [4.629, 9.407, 8.223], [10.311, 5.477, 3.257], [2.309, 6.147, 10.001], [8.041, 5.107, 1.882], [1.991, 6.561, 2.451], [0.153, 8.649, 2.62], [5.022, 8.998, 2.723], [4.939, 6.821, 7.871], [8.557, 10.469, 6.809], [7.784, 10.095, 9.528], [8.087, 3.766, 5.154], [6.712, 2.532, 3.229], [4.892, 4.849, 5.731], [3.606, 0.575, 6.764], [0.607, 7.67, 0.197], [0.708, 7.331, 4.811]], "Si": [[8.164, 2.63, 3.984], [5.093, 7.97, 1.333], [3.821, 0.185, 8.351], [8.364, 5.137, 5.952], [10.471, 8.92, 1.03], [7.866, 7.96, 5.835], [0.779, 8.967, 4.061], [7.515, 9.585, 0.412], [8.299, 5.262, 9.018], [9.487, 4.531, 2.212], [10.6, 6.909, 6.387], [10.449, 3.606, 10.124], [1.129, 6.015, 3.665], [8.911, 10.395, 5.253], [4.489, 1.267, 5.598], [8.641, 0.304, 8.389], [5.449, 2.881, 2.256], [2.472, 4.655, 9.347], [5.141, 8.277, 7.164]], "Ti": [[3.676, 4.162, 4.562], [4.918, 5.082, 7.505]]}}, "run_times": ["a learned potential's quench at 7 K/ps in LAMMPS, 4 melts to a run, 4 runs (401 atoms): 2,918 to 3,211 s each on 4 vCPUs (AMD EPYC).", "a learned potential's quench of 6 small cells in LAMMPS (80 atoms): 189 s on 4 vCPUs (AMD EPYC).", "r²SCAN relaxation, 6 runs (78 to 83 atoms): 26 to 82 s each on 16 vCPUs (Intel Xeon).", "r²SCAN single point, 6 runs (78 to 83 atoms): 10 to 16 s each on 16 vCPUs (Intel Xeon).", "HSE06 single point, 6 runs (78 to 83 atoms): 24 to 34 s each on 16 vCPUs (Intel Xeon)."]}